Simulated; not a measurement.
{"property": "local vibrational modes of a defect", "host": "silicon", "formula": "Si", "defect": "Bi on a site of Si paired with an interstitial F", "symbol": "Bi_Si–F_i", "charge": "0", "space_group_of_the_host": "Fd-3m", "series": ["Local modes of an interstitial F paired with another defect, in silicon", "Local modes of Bi_Si–F_i in silicon, by charge", "Local modes of Bi_Si–F_i(0) across hosts"], "method": "Every value is calculated by DFT, and not measured, in the plane-wave PAW program VASP 6.6.1, and is in the meta-GGA r²SCAN unless it's under another method's name. The cell has 216 sites, on the lattice of r²SCAN in our DFT code, with one mean-value k-point, a cutoff of 500 eV and the PAW files Bi_d_GW, F_GW_new and Si. Each run began with a rough one in PBEsol. The form and spin that it starts from were the lowest at this charge in HSE06, in a search of many sites, shapes and spins in our DFT code, on an earlier build, in which this charge is stable for some Fermi levels. That leaves out states whose carrier spreads into the host's bands. Such a search misses a lower form in about 4% of cases. r²SCAN relaxed that start, and moved the light atom (F#1) by ±0.02 Å along three axes. The other force constants began as the perfect supercell's in r²SCAN, with guessed springs for new bonds. Those that a local mode needs were then calculated, by further moves along it, until at least 95% of it lay along calculated moves. That analysis is by our own code. To compare methods, r²SCAN, the screened hybrid HSE06 and the GGAs PBEsol and RPBE were each set to relax the defect in a cell of 64 sites with one k-point, and to move it there along the highest of those modes, up to three (only the highest of a degenerate set), allowing for a small change in their shape. All keep that one lattice. Each method's own would change its values. There is no dispersion term, spin–orbit coupling, temperature or zero-point expansion of the lattice.", "lab_check": "For modes of heavier atoms, r²SCAN passed a check against 45 measured lines in semiconductors, with none in an oxide. It found no mode for one. Its harmonic values of the rest were 2.0% off on average and 9% at worst, and its changes between defects in one host were 8% off, with the right sign in 269 of the 270 that were over 3%. HSE06 was about 2% off, and PBEsol and RPBE 3 to 4% too low. Over both H and heavier atoms, 45 isotope shifts were 4.6% off. Most of the measured lines were read in abstracts, reviews and tables, and no mode in a gap of the host's bands was among them.", "known_error": "In four defects in silicon, a 2×2×2 k-mesh changed the local modes in this cell by at most 1.3%. But it changed the two of H beside Pt by 6% and 25%, and H beside Ag didn't converge on it, so a defect with a deep level and a soft bond can be much further off. Harder PAW files at 950 eV changed 115 defects' modes by 0.5% on average and 7% at most. Moving every atom changed three defects' by at most 0.2%. A mode near a band's edge can count as local in one cell and not in another, and one can be missed if it's weakly localised, above all in a gap, or if it lies mostly on a displaced neighbour. Under 1,000 cm⁻¹ HSE06's values, which come from its forces, are now and then rough. ", "definitions": "A local mode here lies outside the perfect crystal's phonon bands (over 1% above their top, or in a gap and 2.5% clear of them), and has at least 30% of its kinetic energy on the light atoms and their neighbours. The defect's other atoms may have modes of their own, which are given apart, and only where they were calculated and lie over 2% above the bands. The point group is that of the atoms within about 3 Å of the defect, to 0.05 Å. Modes that it makes degenerate are given as one, at their mean, since the cell's shape and its k-points can split them, and can lower the point group too. Wavenumbers are harmonic unless they're called anharmonic, and are for each element's commonest isotope. Whether a mode shows in infrared absorption or Raman scattering isn't calculated. A light atom's force constants and own wavenumbers are with every other atom held, along its three principal axes, and aren't lines of a spectrum. Its quartiles are those of the wavenumbers among which its kinetic energy along that axis is shared once all atoms move. Inside the host's bands these are rough, since they rest mostly on the perfect crystal's force constants, and are no sharp lines. A small v is a vacancy.", "structure_in_r²SCAN": {"shape": "One F lies between the sites, with 1 Si at 1.72 Å. One Bi lies on a 4-fold site of Si, with 4 Si at 2.63 to 2.76 Å. Those two atoms are 4.48 Å apart.", "point_group": "C3v", "atoms_Å": {"F#1": "0.000 0.000 0.000", "Si#2": "0.993 0.992 -0.996", "Bi#3": "2.586 2.584 -2.592"}, "largest_force_left_eV/Å": 0.007}, "electrons_in_r²SCAN": {"net_spin_μB": 0, "least_gap_within_one_spin_at_the_k_point_eV": 1.11, "energies_of_other_net_spins_above_it_unrelaxed_with_64_sites_and_one_k_point_eV": {"2 μB": 1.32}}, "top_of_the_host's_phonon_bands_in_r²SCAN": "519 cm⁻¹, from the force constants of a perfect cell of 216 sites.", "local_modes": [{"r²SCAN_wavenumber_cm⁻¹": 571, "degeneracy": 1, "lies": "10% above the host's phonon bands", "motion": "It mainly stretches Si#2–F#1.", "shares_of_its_kinetic_energy": {"F#1": 0.55, "Si#2": 0.34}, "moves_for_a_longest_of_1": {"F#1": "-0.58 -0.58 0.58", "Si#2": "0.38 0.37 -0.38"}, "changes_of_bonds_with_those_moves": {"F#1–Si#2": 1.65}, "direction_of_F#1's_move": "0° from a ⟨111⟩ direction", "isotopes_in_r²SCAN": [{"change": "³⁰Si in place of ²⁸Si at Si#2", "wavenumber_cm⁻¹": 565, "shift_cm⁻¹": -6.5}], "by_method_with_64_sites_and_one_k_point_cm⁻¹": {"r²SCAN": 575, "HSE06": 577, "PBEsol": 539, "RPBE": 528}, "methods'_range_as_%_of_their_mean": 8.7}], "light_atoms_in_r²SCAN": [{"atom": "F#1", "neighbours_Å": {"Si#2": 1.721}, "principal_axes": [{"axis": "-0.58 -0.57 0.58", "force_constant_eV/Å²": 15.1, "own_wavenumber_cm⁻¹": 465, "quartiles_cm⁻¹": [260, 570, 570]}, {"axis": "0.43 0.39 0.81", "force_constant_eV/Å²": 4.86, "own_wavenumber_cm⁻¹": 264, "quartiles_cm⁻¹": [270, 270, 270]}, {"axis": "-0.69 0.72 0.02", "force_constant_eV/Å²": 4.82, "own_wavenumber_cm⁻¹": 263, "quartiles_cm⁻¹": [270, 270, 270]}]}], "bonds_by_method_with_64_sites_and_one_k_point_Å": {"F#1–Si#2": {"r²SCAN": 1.721, "HSE06": 1.718, "PBEsol": 1.746, "RPBE": 1.759}}, "host_crystal": {"primitive_cell_Å": ["0.0000 2.7221 -2.7221", "-2.7221 -2.7221 0.0000", "0.0000 2.7221 2.7221"], "supercell_matrices": {"216 sites": [[-3, -6, -3], [-3, 0, 3], [-3, 0, -3]], "64 sites": [[-2, -4, -2], [-2, 0, 2], [-2, 0, -2]]}}, "run_times": ["r²SCAN relaxation, force constants and local modes, in VASP, in the main cell (217 atoms): 2,980 s on 32 vCPUs (Intel Xeon).", "r²SCAN relaxation and displacements, in VASP, in the small cell (65 atoms): 392 s on 16 vCPUs (Intel Xeon).", "HSE06 relaxation and displacements, in VASP, in the small cell (65 atoms): 508 s on 16 vCPUs (AMD EPYC).", "PBEsol relaxation and displacements, in VASP, in the small cell (65 atoms): 137 s on 16 vCPUs (AMD EPYC).", "RPBE relaxation and displacements, in VASP, in the small cell (65 atoms): 216 s on 16 vCPUs (AMD EPYC).", "r²SCAN single point at another spin, in VASP, in the small cell (65 atoms): 120 s on 16 vCPUs (AMD EPYC)."]}